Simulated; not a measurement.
{"material": "amorphous Si₈₃Y₁₁Al₆ oxide", "family": "silicate, aluminate and oxynitride glasses", "design": {"Al": 6, "Mg": 0, "Sr": 0, "La": 0, "Y": 11, "Sc": 0, "Ta": 0, "Ti": 0, "nitrogen": 0}, "nominal_atomic_percent": {"Si": 28.47, "Y": 3.77, "Al": 2.06, "O": 65.69}, "method": "One small cell of this glass, which a learned potential quenched from the melt. r²SCAN in the DFT code relaxed the atoms without spin, in a cell whose volume the potential had set, and HSE06 was run on the result. A gap lies between a cell's highest filled and lowest empty levels at Γ, so tail and defect states count. The formation energy is from the elements' crystals and O₂ and N₂ molecules, with no correction. The quench is many orders of magnitude faster than any real melt's, and the glass has no hydrogen or pores, so a deposited film may be denser or lighter. This composition may crystallise or unmix when it is really melted.", "check_against_measurements": "None of these values has been checked against measurements.", "atoms_in_the_cell": {"Al": 1, "O": 52, "Si": 23, "Y": 3}, "shows_crystalline_order": false, "formation_energy_ev_per_atom": -2.976, "r2scan_gap_ev": 4.873, "hse06_gap_ev": 5.946, "relaxation": {"converged": true, "steps": 10, "energy_change_ev": -0.094, "largest_force_left_ev_per_angstrom": 0.038}, "structure_from_the_learned_potential": {"cubic_cell_side_angstrom": 10.572, "positions_angstrom": {"Al": [[3.664, 0.145, 9.985]], "O": [[9.258, 6.986, 2.379], [7.815, 0.294, 5.63], [0.669, 3.911, 9.541], [4.593, 6.96, 4.564], [9.364, 2.519, 5.799], [5.591, 6.116, 6.781], [0.667, 1.691, 7.229], [2.702, 4.825, 7.821], [2.199, 0.625, 9.058], [5.282, 0.726, 6.075], [9.462, 0.914, 3.712], [6.114, 3.865, 0.495], [2.127, 6.029, 10.038], [6.138, 1.002, 1.248], [5.966, 4.788, 4.073], [7.495, 4.487, 6.043], [5.101, 0.885, 9.339], [7.377, 2.545, 4.207], [1.5, 8.161, 8.644], [1.208, 2.591, 4.77], [3.714, 2.023, 4.268], [3.81, 9.006, 10.11], [3.074, 3.721, 10.375], [6.034, 0.01, 3.798], [3.834, 8.065, 6.974], [6.086, 8.745, 5.831], [8.919, 8.288, 0.21], [1.651, 6.895, 6.412], [7.382, 9.392, 1.898], [3.937, 4.79, 2.786], [6.309, 4.223, 8.439], [5.089, 3.384, 6.261], [3.724, 7.026, 1.342], [7.405, 2.09, 9.664], [10.248, 6.29, 9.416], [3.174, 4.974, 5.248], [1.493, 0.607, 3.215], [4.781, 9.342, 1.926], [3.117, 1.694, 6.822], [8.511, 4.371, 9.768], [10.383, 1.164, 1.232], [7.272, 10.062, 9.917], [1.889, 9.812, 6.775], [3.345, 1.125, 0.819], [6.119, 7.82, 0.228], [10.201, 4.853, 1.178], [2.161, 2.986, 2.29], [0.699, 5.621, 3.362], [0.678, 4.381, 6.404], [0.781, 7.707, 0.747], [8.644, 4.736, 3.528], [10.291, 9.38, 2.421]], "Si": [[1.971, 0.744, 7.447], [4.556, 8.213, 0.73], [9.933, 8.144, 1.483], [9.964, 4.847, 10.121], [7.031, 3.682, 9.783], [4.335, 1.997, 5.832], [9.824, 5.498, 2.713], [2.233, 4.565, 9.319], [6.478, 0.883, 10.139], [7.416, 4.168, 4.439], [8.512, 1.539, 4.832], [2.164, 2.053, 3.618], [4.423, 5.363, 4.199], [5.053, 7.484, 6.051], [2.231, 8.243, 7.172], [6.094, 4.545, 6.893], [0.991, 7.181, 9.786], [6.313, 10.298, 5.368], [10.527, 0.397, 2.624], [7.397, 8.808, 0.362], [2.038, 5.294, 6.372], [0.337, 2.814, 6.085], [6.056, 10.239, 2.258]], "Y": [[1.473, 2.006, 0.297], [2.234, 5.63, 1.825], [4.482, 2.936, 1.495]]}}, "structure_relaxed_by_dft": {"cubic_cell_side_angstrom": 10.572, "positions_angstrom": {"Al": [[3.674, 0.15, 9.98]], "O": [[9.255, 6.967, 2.341], [7.805, 0.301, 5.636], [0.663, 3.931, 9.537], [4.573, 6.964, 4.544], [9.364, 2.524, 5.792], [5.586, 6.103, 6.74], [0.66, 1.661, 7.212], [2.715, 4.823, 7.843], [2.205, 0.618, 9.041], [5.27, 0.707, 6.082], [9.46, 0.909, 3.712], [6.102, 3.856, 0.466], [2.101, 6.049, 10.051], [6.114, 1.031, 1.242], [5.965, 4.785, 4.108], [7.517, 4.487, 6.048], [5.078, 0.97, 9.363], [7.393, 2.558, 4.202], [1.507, 8.163, 8.637], [1.208, 2.597, 4.757], [3.716, 2.022, 4.268], [3.856, 9.013, 10.092], [3.049, 3.743, 10.413], [6.04, 0.031, 3.791], [3.845, 8.06, 6.971], [6.084, 8.739, 5.801], [8.913, 8.337, 0.211], [1.663, 6.878, 6.415], [7.397, 9.437, 1.884], [3.93, 4.78, 2.794], [6.327, 4.229, 8.43], [5.117, 3.363, 6.273], [3.704, 7.056, 1.368], [7.435, 2.087, 9.647], [10.23, 6.313, 9.416], [3.191, 4.959, 5.268], [1.502, 0.573, 3.264], [4.786, 9.373, 1.9], [3.102, 1.704, 6.813], [8.507, 4.384, 9.799], [10.409, 1.07, 1.246], [7.196, 10.051, 9.908], [1.912, 9.796, 6.76], [3.304, 1.12, 0.812], [6.125, 7.804, 0.266], [10.232, 4.852, 1.178], [2.146, 2.95, 2.283], [0.707, 5.618, 3.361], [0.696, 4.363, 6.421], [0.761, 7.758, 0.726], [8.653, 4.752, 3.543], [10.295, 9.332, 2.49]], "Si": [[1.974, 0.729, 7.439], [4.559, 8.219, 0.74], [9.914, 8.161, 1.483], [9.962, 4.871, 10.127], [7.039, 3.67, 9.773], [4.339, 1.996, 5.832], [9.834, 5.505, 2.718], [2.226, 4.588, 9.345], [6.468, 0.899, 10.127], [7.43, 4.176, 4.449], [8.512, 1.534, 4.832], [2.163, 2.03, 3.616], [4.427, 5.363, 4.195], [5.048, 7.481, 6.027], [2.24, 8.231, 7.167], [6.114, 4.546, 6.885], [0.973, 7.202, 9.784], [6.31, 10.295, 5.357], [10.551, 0.35, 2.658], [7.382, 8.817, 0.366], [2.053, 5.28, 6.387], [0.348, 2.803, 6.079], [6.06, 10.264, 2.246]], "Y": [[1.437, 1.992, 0.292], [2.229, 5.605, 1.814], [4.482, 2.91, 1.46]]}}, "run_times": ["a learned potential's quench at 7 K/ps in LAMMPS, 4 melts to a run, 4 runs (400 to 402 atoms): 3,350 to 5,292 s each on 4 vCPUs (AMD EPYC, Intel Xeon).", "a learned potential's quench of 6 small cells in LAMMPS (79 atoms): 256 s on 4 vCPUs (AMD EPYC).", "r²SCAN relaxation, 6 runs (79 to 81 atoms): 33 to 107 s each on 16 vCPUs (AMD EPYC).", "r²SCAN single point, 6 runs (79 to 81 atoms): 7 to 21 s each on 16 vCPUs (AMD EPYC, Intel Xeon).", "HSE06 single point, 6 runs (79 to 81 atoms): 12 to 33 s each on 16 vCPUs (AMD EPYC, Intel Xeon)."]}